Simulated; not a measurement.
{"material": "R3c Ag₃AsS₃(11-20) on P2₁/c GeS₂(001)", "family": "junctions of semiconductors and insulators", "design": {"substrate": "GeS2", "film": "Ag3AsS3", "fit": 1}, "method": "One abrupt interface between two stoichiometric slabs in vacuum, at 0 K, with the film strained to the substrate. Indices are on the axes of each space group's standard setting. Each crystal was relaxed beforehand in r²SCAN+rVV10 in VASP. The learned potential PET-MAD ranked its faces and endings, and with D3 chose the arrangement, and but for magnetic metals and some other magnets set the film's thinning and inner displacements and each slab's far face, which DFT holds as they are. r²SCAN+rVV10 in our DFT code (PAW, 480 eV, dipole correction) relaxed up to 6 Å on each side of the interface, and the same atoms of each slab alone, for up to three pairs of endings. The values are those of the pair with the highest work of separation less the cost of its two cuts, which is the potential's less what the bare slabs gain in DFT. Band edges are those of the unstrained bulk crystals in HSE06, plus any spin–orbit shift from r²SCAN in VASP, lined up by the atoms' potentials in each slab's middle, and followed to the interface along any field there.", "check_against_measurements": {"summary": "The valence offsets were compared with published measurements on 103 pairs, whatever face was measured, and the conduction offsets on 40, many of them derived from measured gaps. They were 0.91 and 0.93 eV off (root mean square). Half of the valence offsets were within 0.38 eV, but 19 missed by over 1 eV, and the worst by 3.9 eV. Sorted afterwards, those with a face that is said to be made neutral by a partly filled plane, or with a warning of a field, did no better than predicting no change, and those with a gap of over 6 eV were about 1.2 eV off. The work and the dipole are unchecked. About a fifth of the library was added after this comparison: most of its magnets, ordered alloys and semimetals, every crystal of over 24 atoms, and those with Pr, Nd or a noble gas.", "properties": {"valence offset": {"bar": "missed, with a mean error in a change of 0.92 eV, against a bar of 0.35 and 1.76 for predicting no change", "least_change_taken_as_resolved": "0.95 eV"}, "conduction offset": {"bar": "missed, with a mean error in a change of 0.70 eV, against a bar of 0.35 and 1.42 for predicting no change", "least_change_taken_as_resolved": "0.95 eV"}}}, "warnings": ["Only those faces of GeS₂ that have small cells were tried, so it may have one of lower energy.", "Nothing tests how far the two crystals would react in time, or whether this interface could be grown. Other faces, endings or oxygen contents can give very different values."], "caution": "Some of these results are doubtful; see the notes after them.", "substrate": {"formula": "GeS2", "space_group": "P2_1/c", "lattice_lengths_A": [6.717, 16.117, 11.461], "face": "(001)", "cells_in_the_ending": 1, "outer_planes_before_relaxing": "S₅, S at 0.5 Å, Ge₄S₂ at 1.3 Å, Ge₄S₂ at 2.2 Å", "on_the_relaxed_bare_face": "each element's outermost atom lies at a depth of 0.0 Å for S and 1.3 Å for Ge", "hse06_gap_eV": 3.46, "r2scan_rvv10_gap_without_spin_orbit_coupling_eV": 2.72, "spin_orbit_coupling_included": true, "bare_ionisation_energy_eV": 7.12, "bare_electron_affinity_eV": 3.67}, "film": {"formula": "Ag3AsS3", "space_group": "R3c", "lattice_lengths_A": [10.714, 10.714, 8.835], "face": "(11-20)", "cells_in_the_ending": 1, "outer_planes_before_relaxing": "Ag, AgS₂ at 0.7 Å, Ag at 1.4 Å, As₂S₂ at 2.5 Å", "on_the_relaxed_bare_face": "each element's outermost atom lies at a depth of 0.0 Å for S, 0.6 Å for Ag and 1.8 Å for As", "note": "The lattice lengths are the unstrained crystal's, and the bare levels the strained film's.", "hse06_gap_eV": 1.78, "r2scan_rvv10_gap_without_spin_orbit_coupling_eV": 1.21, "spin_orbit_coupling_included": true, "bare_ionisation_energy_eV": 5.53, "bare_electron_affinity_eV": 3.75}, "fit": "2 cells of Ag₃AsS₃(11-20) on 1 of GeS₂(001), with [1-10-1] along [100], in 108.3 Å² and 236 atoms; the film is strained by +2.3% and −3.2% in the plane and +0.6% along its normal", "values": {"valence_offset_eV": 2.29, "conduction_offset_eV": 0.61, "work_of_separation_J_per_m2": 0.33, "shortest_distance_across_A": 2.6, "interface_dipole_eV": 0.7, "alignment": "staggered (type II), with the lower conduction edge in GeS₂ and the higher valence edge in Ag₃AsS₃"}, "standard_errors": {}, "definitions": {"valence_offset_eV": "The film's valence edge less the substrate's.", "conduction_offset_eV": "The film's conduction edge less the substrate's.", "work_of_separation_J_per_m2": "The energy to part the interface into two relaxed slabs, with the film still strained.", "shortest_distance_across_A": "The shortest distance between an atom of the substrate and one of the film.", "interface_dipole_eV": "How far joining raises the film's levels against the substrate's, from where a common vacuum level puts them."}, "search": ["the learned potential PET-MAD, with D3's dispersion, relaxed 32 placings, and has a work of separation of 0.37 J/m² for this one", "GeS₂ ends, before relaxing and in one cell of its face, in S₅, S at 0.5 Å, Ge₄S₂ at 1.3 Å, Ge₄S₂ at 2.2 Å", "Ag₃AsS₃ ends, before relaxing and in one cell of its face, in Ag, AgS₂ at 0.7 Å, Ag at 1.4 Å, As₂S₂ at 2.5 Å"], "other_endings": [], "bonding": "shortest distance across 2.60 Å (Ag–S, the film's atom first); contacts within 1.17 times their covalent radii and 0.7 Å of both atoms' shortest: Ag–S 2.8 per nm² at 2.60–2.71 Å", "structure": {"cell_A": [[6.717, 0.0, 0.0], [0.0, 16.117, 0.0], [0.0, 0.0, 61.44]], "symbols": "S S S S S S S Ge S Ge Ge Ge Ge Ge Ge S Ge S S S S S S S S S S S S S S Ge S Ge Ge Ge Ge Ge Ge S Ge S S S S S S S S S S S S S S Ge S Ge Ge Ge Ge Ge Ge S Ge S S S S S S S S S S S S S S Ge S Ge Ge Ge Ge Ge Ge S Ge S S S S S S S Ag Ag S S Ag S As As S Ag S S Ag Ag Ag Ag S S Ag S As As S Ag S S Ag Ag Ag Ag S S Ag S As As S Ag S S Ag Ag Ag Ag S S Ag S As As S Ag S S Ag Ag Ag Ag S S Ag S As As S Ag S S Ag Ag Ag Ag S S Ag S As As S Ag S S Ag Ag Ag Ag S S Ag S As As S Ag S S Ag Ag Ag Ag S S Ag S As As S Ag S S Ag Ag Ag Ag S S Ag S As As S Ag S S Ag Ag Ag Ag S S Ag S As As S Ag S S Ag Ag", "substrate_atoms": 96, "positions_from_the_learned_potential_A": [[4.19, 5.24, 6.57], [0.81, 5.28, 6.58], [2.17, 1.76, 6.73], [5.54, 8.61, 6.85], [1.5, 14.32, 6.93], [4.84, 12.15, 7.01], [4.79, 15.66, 7.85], [2.59, 16.02, 7.88], [1.43, 10.85, 7.92], [2.5, 5.55, 7.98], [5.95, 10.47, 7.99], [5.85, 4.9, 8.0], [1.46, 12.94, 8.66], [1.34, 2.41, 8.7], [4.8, 13.6, 8.68], [5.87, 2.81, 8.76], [4.72, 7.97, 8.83], [2.52, 7.59, 8.88], [2.47, 4.09, 9.64], [5.81, 6.24, 9.76], [1.76, 0.55, 9.85], [5.15, 9.83, 9.97], [6.5, 13.31, 10.07], [3.11, 13.29, 10.09], [4.13, 2.71, 12.37], [0.73, 2.72, 12.38], [2.06, 6.24, 12.46], [5.47, 15.53, 12.64], [1.42, 9.82, 12.66], [4.75, 11.99, 12.82], [4.7, 8.47, 13.55], [2.5, 8.1, 13.6], [1.36, 13.26, 13.7], [2.43, 2.44, 13.77], [5.88, 13.65, 13.78], [5.77, 3.1, 13.8], [1.38, 11.16, 14.42], [1.26, 5.59, 14.45], [4.72, 10.5, 14.45], [5.79, 5.2, 14.52], [4.64, 0.04, 14.62], [2.45, 0.41, 14.68], [2.4, 3.93, 15.41], [5.72, 1.76, 15.57], [1.68, 7.47, 15.58], [5.08, 14.3, 15.77], [6.42, 10.77, 15.84], [3.02, 10.77, 15.86], [4.04, 5.35, 18.1], [0.64, 5.34, 18.11], [1.98, 1.82, 18.19], [5.38, 8.65, 18.37], [1.33, 14.36, 18.39], [4.66, 12.19, 18.55], [4.61, 15.71, 19.28], [2.42, 16.08, 19.33], [1.27, 10.92, 19.43], [2.34, 5.62, 19.5], [5.8, 10.52, 19.51], [5.68, 4.96, 19.53], [1.29, 13.01, 20.15], [1.18, 2.46, 20.18], [4.63, 13.68, 20.18], [5.7, 2.86, 20.25], [4.56, 8.02, 20.35], [2.36, 7.65, 20.41], [2.31, 4.13, 21.14], [5.64, 6.3, 21.3], [1.59, 0.59, 21.31], [5.0, 9.88, 21.49], [6.33, 13.4, 21.57], [2.93, 13.41, 21.59], [3.92, 2.91, 23.83], [0.47, 2.82, 23.86], [1.92, 6.22, 23.99], [5.41, 15.58, 24.16], [1.37, 9.84, 24.16], [4.65, 12.03, 24.29], [4.62, 8.45, 25.04], [2.43, 8.1, 25.07], [1.26, 13.3, 25.21], [2.21, 2.46, 25.16], [5.78, 13.69, 25.28], [5.54, 3.22, 25.29], [1.28, 11.2, 25.91], [1.09, 5.6, 25.96], [4.66, 10.5, 25.89], [5.6, 5.3, 26.08], [4.42, 0.05, 26.07], [2.22, 0.35, 25.81], [2.08, 3.83, 26.93], [5.31, 1.88, 27.08], [1.59, 7.48, 27.09], [4.93, 14.36, 27.26], [6.34, 10.74, 27.29], [2.99, 10.9, 27.33], [5.45, 11.08, 54.28], [5.64, 13.86, 54.03], [5.58, 8.54, 54.42], [0.7, 12.48, 54.87], [0.18, 0.09, 53.13], [3.24, 11.24, 52.95], [0.19, 9.1, 52.7], [1.91, 13.12, 53.06], [4.8, 15.27, 52.32], [5.12, 12.03, 51.52], [5.44, 8.72, 50.98], [0.74, 12.65, 51.1], [2.76, 10.21, 50.76], [6.66, 14.84, 50.25], [3.09, 14.84, 49.73], [6.42, 10.0, 49.2], [4.11, 12.69, 49.13], [2.19, 8.67, 48.98], [1.87, 12.12, 48.39], [1.61, 15.4, 47.45], [5.35, 13.25, 47.3], [3.67, 9.22, 47.33], [6.65, 11.37, 47.18], [3.55, 0.03, 46.24], [3.87, 12.7, 45.65], [2.42, 8.66, 45.5], [1.38, 14.02, 45.43], [1.41, 10.81, 44.9], [4.77, 10.81, 44.34], [4.74, 14.03, 43.81], [5.78, 8.66, 43.74], [0.51, 12.7, 43.59], [0.19, 0.03, 43.0], [3.29, 11.37, 42.06], [0.32, 9.22, 41.91], [1.99, 13.25, 41.94], [4.97, 15.4, 41.79], [5.23, 12.12, 40.85], [5.55, 8.67, 40.26], [0.75, 12.69, 40.11], [3.06, 9.99, 40.04], [6.45, 14.84, 39.51], [3.09, 14.84, 38.95], [6.42, 10.0, 38.42], [4.11, 12.69, 38.35], [2.19, 8.67, 38.2], [1.87, 12.12, 37.61], [1.61, 15.4, 36.67], [5.35, 13.25, 36.52], [3.67, 9.22, 36.55], [6.65, 11.37, 36.4], [3.55, 0.03, 35.46], [3.87, 12.7, 34.87], [2.42, 8.66, 34.72], [1.38, 14.02, 34.65], [1.29, 10.73, 34.04], [4.82, 10.8, 33.56], [4.7, 14.1, 33.04], [5.78, 8.63, 32.89], [0.52, 12.72, 32.83], [0.15, 0.03, 32.32], [3.28, 11.28, 31.37], [0.05, 9.01, 30.83], [2.05, 13.22, 31.19], [4.97, 15.38, 30.96], [5.39, 12.08, 30.51], [5.49, 8.04, 29.31], [0.74, 12.77, 29.45], [3.67, 9.65, 29.56], [0.37, 15.32, 29.53], [2.09, 3.02, 54.28], [2.29, 5.8, 54.03], [2.22, 0.48, 54.42], [4.06, 4.42, 54.87], [3.54, 8.15, 53.13], [6.6, 3.18, 52.95], [3.55, 1.04, 52.7], [5.27, 5.06, 53.06], [1.44, 7.21, 52.32], [1.76, 3.97, 51.52], [2.09, 0.66, 50.98], [4.1, 4.59, 51.1], [6.12, 2.15, 50.76], [3.31, 6.78, 50.25], [6.45, 6.78, 49.73], [3.06, 1.94, 49.2], [0.75, 4.63, 49.13], [5.55, 0.61, 48.98], [5.23, 4.06, 48.39], [4.97, 7.34, 47.45], [2.0, 5.19, 47.3], [0.31, 1.16, 47.33], [3.29, 3.31, 47.18], [0.19, 8.09, 46.24], [0.51, 4.65, 45.65], [5.78, 0.6, 45.5], [4.74, 5.97, 45.43], [4.77, 2.75, 44.9], [1.41, 2.75, 44.34], [1.38, 5.97, 43.81], [2.43, 0.6, 43.74], [3.87, 4.64, 43.59], [3.55, 8.09, 43.0], [6.65, 3.31, 42.06], [3.67, 1.16, 41.91], [5.35, 5.19, 41.94], [1.61, 7.34, 41.79], [1.87, 4.06, 40.85], [2.19, 0.62, 40.26], [4.1, 4.63, 40.11], [6.42, 1.94, 40.04], [3.09, 6.78, 39.51], [6.45, 6.78, 38.95], [3.06, 1.94, 38.42], [0.75, 4.63, 38.35], [5.55, 0.61, 38.2], [5.23, 4.06, 37.61], [4.97, 7.34, 36.67], [2.0, 5.19, 36.52], [0.31, 1.16, 36.55], [3.29, 3.31, 36.4], [0.19, 8.09, 35.46], [0.51, 4.65, 34.87], [5.78, 0.6, 34.72], [4.74, 5.97, 34.65], [4.67, 2.68, 34.06], [1.34, 2.82, 33.38], [1.35, 5.97, 33.03], [2.44, 0.63, 32.87], [3.92, 4.64, 32.8], [3.49, 8.06, 32.26], [6.61, 3.12, 31.12], [3.61, 1.14, 30.95], [5.41, 5.07, 31.08], [1.57, 7.28, 30.99], [2.02, 4.03, 30.5], [2.45, 0.49, 29.16], [4.1, 4.49, 29.37], [0.54, 2.09, 28.83], [3.16, 6.79, 29.01]], "relaxed_positions_A": [[4.19, 5.24, 6.57], [0.81, 5.28, 6.58], [2.17, 1.76, 6.73], [5.54, 8.61, 6.85], [1.5, 14.32, 6.93], [4.84, 12.15, 7.01], [4.79, 15.66, 7.85], [2.59, 16.02, 7.88], [1.43, 10.85, 7.92], [2.5, 5.55, 7.98], [5.95, 10.47, 7.99], [5.85, 4.9, 8.0], [1.46, 12.94, 8.66], [1.34, 2.41, 8.7], [4.8, 13.6, 8.68], [5.87, 2.81, 8.76], [4.72, 7.97, 8.83], [2.52, 7.59, 8.88], [2.47, 4.09, 9.64], [5.81, 6.24, 9.76], [1.76, 0.55, 9.85], [5.15, 9.83, 9.97], [6.5, 13.31, 10.07], [3.11, 13.29, 10.09], [4.13, 2.71, 12.37], [0.73, 2.72, 12.38], [2.06, 6.24, 12.46], [5.47, 15.53, 12.64], [1.42, 9.82, 12.66], [4.75, 11.99, 12.82], [4.7, 8.47, 13.55], [2.5, 8.1, 13.6], [1.36, 13.26, 13.7], [2.43, 2.44, 13.77], [5.88, 13.65, 13.78], [5.77, 3.1, 13.8], [1.38, 11.16, 14.42], [1.26, 5.59, 14.45], [4.72, 10.5, 14.45], [5.79, 5.2, 14.52], [4.64, 0.04, 14.62], [2.45, 0.41, 14.68], [2.4, 3.93, 15.41], [5.72, 1.76, 15.57], [1.68, 7.47, 15.58], [5.08, 14.3, 15.77], [6.42, 10.77, 15.84], [3.02, 10.77, 15.86], [4.04, 5.35, 18.1], [0.64, 5.34, 18.11], [1.98, 1.82, 18.19], [5.38, 8.65, 18.37], [1.33, 14.36, 18.39], [4.66, 12.19, 18.55], [4.61, 15.71, 19.28], [2.42, 16.08, 19.33], [1.27, 10.92, 19.43], [2.34, 5.62, 19.5], [5.8, 10.52, 19.51], [5.68, 4.96, 19.53], [1.29, 13.01, 20.15], [1.18, 2.46, 20.18], [4.63, 13.68, 20.18], [5.7, 2.86, 20.25], [4.56, 8.02, 20.35], [2.36, 7.65, 20.41], [2.31, 4.13, 21.14], [5.64, 6.3, 21.3], [1.59, 0.59, 21.31], [5.0, 9.88, 21.49], [6.33, 13.4, 21.57], [2.93, 13.41, 21.59], [3.92, 2.91, 23.84], [0.47, 2.81, 23.85], [1.92, 6.22, 23.99], [5.39, 15.58, 24.16], [1.34, 9.82, 24.15], [4.62, 12.05, 24.29], [4.61, 8.47, 24.99], [2.42, 8.1, 25.08], [1.24, 13.3, 25.16], [2.2, 2.48, 25.17], [5.77, 13.7, 25.3], [5.54, 3.21, 25.3], [1.27, 11.21, 25.91], [1.09, 5.6, 25.97], [4.64, 10.51, 25.89], [5.61, 5.3, 26.06], [4.4, 0.05, 26.09], [2.2, 0.35, 25.77], [2.08, 3.83, 26.95], [5.32, 1.87, 27.08], [1.61, 7.48, 27.1], [4.89, 14.35, 27.27], [6.31, 10.78, 27.29], [2.97, 10.87, 27.33], [5.45, 11.06, 54.25], [5.64, 13.84, 54.0], [5.58, 8.52, 54.39], [0.7, 12.46, 54.84], [0.18, 0.07, 53.1], [3.24, 11.22, 52.92], [0.19, 9.08, 52.67], [1.9, 13.1, 53.03], [4.8, 15.25, 52.29], [5.12, 12.01, 51.49], [5.44, 8.7, 50.95], [0.74, 12.63, 51.07], [2.76, 10.19, 50.73], [6.66, 14.82, 50.22], [3.08, 14.82, 49.7], [6.42, 9.98, 49.17], [4.1, 12.67, 49.1], [2.19, 8.66, 48.95], [1.87, 12.1, 48.36], [1.61, 15.38, 47.42], [5.35, 13.23, 47.27], [3.67, 9.2, 47.3], [6.65, 11.35, 47.15], [3.55, 0.02, 46.21], [3.87, 12.69, 45.62], [2.42, 8.64, 45.47], [1.38, 14.01, 45.4], [1.41, 10.8, 44.87], [4.76, 10.79, 44.31], [4.74, 14.01, 43.78], [5.78, 8.64, 43.71], [0.51, 12.68, 43.56], [0.19, 0.02, 42.97], [3.29, 11.35, 42.03], [0.31, 9.2, 41.88], [1.99, 13.23, 41.91], [4.97, 15.38, 41.76], [5.23, 12.11, 40.82], [5.55, 8.66, 40.23], [0.74, 12.67, 40.08], [3.06, 9.98, 40.01], [6.45, 14.83, 39.48], [3.08, 14.82, 38.92], [6.42, 9.98, 38.39], [4.1, 12.67, 38.32], [2.19, 8.66, 38.17], [1.87, 12.1, 37.58], [1.61, 15.38, 36.64], [5.35, 13.23, 36.49], [3.67, 9.2, 36.52], [6.65, 11.35, 36.37], [3.55, 0.02, 35.43], [3.87, 12.69, 34.84], [2.42, 8.64, 34.69], [1.38, 14.01, 34.62], [1.25, 10.73, 34.09], [4.85, 10.76, 33.55], [4.7, 14.07, 33.02], [5.79, 8.59, 32.82], [0.52, 12.7, 32.79], [0.13, -0.02, 32.34], [3.26, 11.25, 31.38], [0.09, 9.02, 30.79], [2.05, 13.19, 31.16], [4.98, 15.35, 30.91], [5.37, 12.06, 30.5], [5.54, 8.06, 29.21], [0.72, 12.76, 29.42], [3.76, 9.66, 29.6], [0.41, 15.33, 29.56], [2.09, 3.01, 54.25], [2.28, 5.78, 54.0], [2.22, 0.46, 54.39], [4.06, 4.4, 54.84], [3.54, 8.13, 53.1], [6.6, 3.16, 52.92], [3.55, 1.03, 52.67], [5.26, 5.04, 53.03], [1.44, 7.19, 52.29], [1.76, 3.95, 51.49], [2.08, 0.64, 50.95], [4.1, 4.57, 51.07], [6.12, 2.13, 50.73], [3.3, 6.76, 50.22], [6.44, 6.76, 49.7], [3.06, 1.93, 49.17], [0.74, 4.61, 49.1], [5.55, 0.6, 48.95], [5.23, 4.04, 48.36], [4.97, 7.32, 47.42], [1.99, 5.18, 47.27], [0.31, 1.14, 47.3], [3.29, 3.29, 47.15], [0.19, 8.08, 46.21], [0.51, 4.63, 45.62], [5.78, 0.59, 45.47], [4.74, 5.95, 45.4], [4.77, 2.74, 44.87], [1.41, 2.74, 44.31], [1.38, 5.96, 43.78], [2.42, 0.59, 43.71], [3.87, 4.63, 43.56], [3.55, 8.07, 42.97], [6.65, 3.3, 42.03], [3.67, 1.15, 41.88], [5.35, 5.17, 41.91], [1.61, 7.32, 41.76], [1.87, 4.05, 40.82], [2.19, 0.6, 40.23], [4.1, 4.62, 40.08], [6.42, 1.92, 40.01], [3.09, 6.77, 39.48], [6.44, 6.76, 38.92], [3.06, 1.93, 38.39], [0.74, 4.61, 38.32], [5.55, 0.6, 38.17], [5.23, 4.04, 37.58], [4.97, 7.32, 36.64], [1.99, 5.18, 36.49], [0.31, 1.14, 36.52], [3.29, 3.29, 36.37], [0.19, 8.08, 35.43], [0.51, 4.63, 34.84], [5.78, 0.59, 34.69], [4.74, 5.95, 34.62], [4.64, 2.69, 34.1], [1.37, 2.78, 33.38], [1.33, 5.98, 33.0], [2.45, 0.6, 32.81], [3.91, 4.63, 32.77], [3.46, 8.06, 32.31], [6.59, 3.11, 31.15], [3.65, 1.12, 30.92], [5.4, 5.07, 31.07], [1.6, 7.28, 30.95], [2.02, 4.01, 30.53], [2.49, 0.48, 29.09], [4.08, 4.5, 29.36], [0.56, 2.06, 28.95], [3.24, 6.84, 29.02]], "largest_force_eV_per_A": 0.011}, "notes_on_the_results": {"warnings": ["The joined cell has rearranged, moving an atom of Ag in Ag₃AsS₃ by 1.2 Å, and another search could end elsewhere."]}, "run_times": ["structure search with the learned potential PET-MAD and D3 (236 atoms): 484 s on 16 vCPUs (Intel Xeon).", "r²SCAN+rVV10 potentials and edges of a bulk crystal in our DFT code, 2 runs (14 to 48 atoms): 17 to 33 s each on 16 vCPUs (AMD EPYC).", "HSE06 band edges of a bulk crystal in our DFT code (48 atoms): 70 s on 60 vCPUs (Intel Xeon).", "HSE06 band edges of a bulk crystal in our DFT code (14 atoms): 117 s on 16 vCPUs (AMD EPYC).", "r²SCAN+rVV10 relaxation of a slab in our DFT code (236 atoms): 943 s on 60 vCPUs (Intel Xeon).", "r²SCAN+rVV10 single point of a slab in our DFT code (236 atoms): 334 s on 60 vCPUs (Intel Xeon).", "r²SCAN+rVV10 relaxation of a slab in our DFT code, 2 runs (96 to 140 atoms): 64 to 400 s each on 16 vCPUs (AMD EPYC).", "r²SCAN+rVV10 single point of a slab in our DFT code, 2 runs (96 to 140 atoms): 53 to 213 s each on 16 vCPUs (AMD EPYC)."]}